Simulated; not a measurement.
{"formula": "Mn6Ge5", "space_group": "C2/m", "property": "orbital make-up of the electronic states", "method": {"name": "r²SCAN, with Löwdin's projections of the states", "program": "our DFT code", "known_error": "In our tests on 61 crystals, our DFT code and VASP agreed within 0.05 eV on a centre and 1 point on a share nine times in ten, but another choice of orbitals often changes a share by 10 to 60% of itself, and typically moves a centre by 0.1 eV, or by 0.3 for an early metal's d and 0.7 for a metal's p."}, "notes": ["Our DFT code projects the states on free atoms' orbitals, made orthogonal by Löwdin's method, and our own script averages over energy, so counts and shares are approximate.", "A shell's centre is the mean energy of the middle 80% of its filled states, over all its element's atoms, and its marks are the means around their 10% and 90% points. Its count includes its share of the bonds, so a formally empty shell has one too.", "Energies are from the Fermi level, and states are counted down to −12 eV, or −17 for Ge 4s and Ge 4p. A shell may have gaps between its marks, so its centre is a mean and needn't be a level. Weight in a distant band can pull a mark far out, and the centre too.", "Densities of states are of both spins, and are converged to about 5%, except beside narrow peaks and in dips. Those at the Fermi level are averaged over about 0.1 eV, so beside a steep edge they take in its tail.", "The rest of the states lies in shells that aren't named, such as most elements' outer s, or in no orbital, as between the atoms. Most metals' empty p shells aren't projected on, so their neighbours' counts and shares take in part of that weight.", "The remaining notes are on the crystal's structure and ground state.", "r²SCAN can give a metal moments that are too large, or that the real one lacks, and can choose the wrong order.", "r²SCAN's large moments on Mn made several metals' volumes over 5% too large in our tests."], "caution": "The crystal's structure or ground state is in some doubt; see the notes after the results.", "structure": {"cell": {"a": 10.334, "b": 8.024, "c": 8.304, "beta": 107.96}, "sites": [["Mn", "4e", 0.25, 0.25, 0], ["Mn", "4g", 0, 0.2614, 0], ["Mn", "4i", 0.0642, 0, 0.7674], ["Mn", "4i", 0.3835, 0, 0.5035], ["Mn", "8j", 0.2016, 0.2458, 0.3212], ["Ge", "4i", 0.1402, 0, 0.5047], ["Ge", "4i", 0.1429, 0, 0.0963], ["Ge", "4i", 0.3459, 0, 0.8961], ["Ge", "8j", 0.0572, 0.3104, 0.7186]], "relaxed_in": "r²SCAN", "starting_structure": "a guess, made by putting other elements into another crystal's structure, and relaxing or resizing it with learned potentials"}, "values": {"filled_shells": {"Mn 3d": {"electrons_per_atom": 5.7, "centre_eV": -2.86, "lower_mark_eV": -4.7, "upper_mark_eV": -0.9}, "Ge 4s": {"electrons_per_atom": 1.5, "centre_eV": -9.03, "lower_mark_eV": -11.2, "upper_mark_eV": -3.7}, "Ge 4p": {"electrons_per_atom": 3.1, "centre_eV": -3.62, "lower_mark_eV": -7.1, "upper_mark_eV": -0.9}}, "states_at_the_fermi_level_per_eV_per_atom": 0.45, "mean_states_per_eV_per_atom_in_ranges_from_the_fermi_level": {"−1.5 to 0 eV": 0.59, "−0.3 to 0 eV": 0.48, "0 to 0.3 eV": 0.49, "0 to 1.5 eV": 0.64}, "shares_at_the_fermi_level_percent": {"Mn 3d": 68, "Ge 4p": 22, "Ge 4s": 2, "the rest": 7}, "states_at_the_fermi_level_per_eV_per_atom_of_its_element": {"Mn 3d": 0.56, "Ge 4s": 0.022, "Ge 4p": 0.22}}, "ground_state": {"method": "r²SCAN", "program": "our DFT code", "energy_above_hull_meV_per_atom": 64, "magnetic_order": "ferrimagnetic", "kind_of_order_is_decided_in_this_method": false}, "notes_on_the_results": {"notes": ["Within 1.5 eV of the Fermi level the density of states, per eV and atom and averaged over about 0.1 eV, is highest (0.77) at +1.05 eV. Within 1.5 eV of the Fermi level it is lowest (0.45) at +0.05 eV.", "The remaining notes are on the crystal's structure and ground state.", "The magnetic order is undecided, since the lowest states are too close to rank with confidence."]}, "run_times": {"this_property": ["Our DFT code, r²SCAN single point with density of states (22 atoms, 180 k-points, 1,089-point k-mesh for the density of states, spin-polarised): 14 min on 16 vCPUs (AMD EPYC)."]}}